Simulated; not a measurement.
{"title": "Ordered monolayers of R–SO₃H (R = butyl) on bare AlN(10-10)", "method": "Plane-wave PAW DFT in VASP 6.6.1, at 0 K with no vibrations. rev-vdW-DF2 relaxed the structures, and r²SCAN+rVV10, optB88-vdW and BEEF-vdW are single points on those. The three vdW-DFs use VASP's recommended PAW datasets at 500 eV, and r²SCAN+rVV10 harder ones at 600 eV. The single points have real-space projectors, a dipole correction and on a metal a finer mesh of k-points than the relaxations. Smearing is Gaussian, of 0.15 eV on a metal and otherwise 0.03, and energies are extrapolated to none. At each density, rigid molecules with extended chains were packed from random starts, the learned potential PET-MAD-S with D3 relaxed and varied the best of those, and DFT relaxed the lowest few. The free molecule is the lowest of up to four conformers, with its chain extended. A second search on the potential began from the lowest arrangements of the heads and their protons that it had found with ethyl tails.", "known_errors": "This kind of calculation missed our marks against measured monolayers, each of which was compared at its measured density, or else at the one with the lowest energy per molecule. For 33 layers the change of work function was off by 0.5 to 0.6 eV (69 to 87%, by the functional), mostly too negative, which is about as poor as guessing one value. Only 8 of those were measured from a clean face, and there rev-vdW-DF2 was off by 0.4 eV (56%). The tilts of 22 were off by 23° (109%), mostly too large. The thicknesses of 13 were off by 18%, and the densities of 18 by 19%, both mostly too small. The energies are unchecked. A second, harder search of 55 random layers found a packing over 0.1 eV lower for 3 of them, by up to 0.3 eV (16%). It moved their changes of work function, which depend strongly on the packing, by about 0.14 eV (12%) on average, and by up to 1.6 eV. Finer k-points moved 16 layers' energies by at most 0.02 eV (0.3% on average). The layer is a perfect crystal with at most three molecules in its cell, on a flat face. So small a cell can space the heads unevenly, which overstates a layer's crowding. A real layer has disordered chains, domains and pinholes, and may rebuild the face, as thiolates do on Cu, Ag and Au by binding adatoms. The search started from the stated form of the head, with acidic protons free to move, so another form may be lower. No barrier to forming the layer, or to its falling apart, was calculated. The energies leave out the entropy that a gas loses on binding, and any solvent, so they don't by themselves say which density forms. ", "face": {"name": "bare AlN(10-10)", "made": "The slab was cut from the bulk crystal, with 4 bilayers and a bare, relaxed back. The lowest 2 are held. It keeps the lattice constants of r²SCAN+rVV10, and was relaxed again in each layer's own cell."}, "molecule": {"formula": "C₄H₁₀O₃S", "smiles": "OS(=O)(=O)CCCC", "R": "butyl"}, "equation": "R–SO₃H → RSO₃* + H*", "notation": "* marks what is on the face, and a negative energy is downhill from the clean face and the gas. The H* is on one of the face's anions. A tilt is from the face's normal, and the thickness runs from the clean face's highest atom to each molecule's highest, both other than H, and is averaged over the cell's molecules. The change of work function is that of the vacuum level over the face, against that under the slab. It leaves out band bending.", "layers": [{"molecules_per_nm²": 4.32, "area_per_molecule_Å²": 23.2, "molecules_in_the_cell": 2, "k_points": "2×3", "energy_of_the_equation_per_molecule_eV": {"rev-vdW-DF2": -4.59, "r²SCAN+rVV10": -4.9, "optB88-vdW": -4.89, "BEEF-vdW": -4.31}, "energy_per_area_in_rev-vdW-DF2_eV_per_nm²": -19.8, "change_of_work_function_eV": {"rev-vdW-DF2": -0.25, "r²SCAN+rVV10": -0.18, "optB88-vdW": -0.24, "BEEF-vdW": -0.11}, "tilt_of_each_tail_degrees": [6, 40], "thickness_Å": 7.2, "gauche_bonds_within_the_cell's_tails": 0, "each_molecule's_bonds_to_the_face_Å": ["O–Al 1.85, O–Al 1.85", "O–Al 1.80"], "packings_relaxed_with_the_potential": 480, "DFT's_other_packings_above_it_eV_per_molecule": [0.02, 0.03, 0.05]}, {"molecules_per_nm²": 3.24, "area_per_molecule_Å²": 30.9, "molecules_in_the_cell": 1, "k_points": "3×3", "energy_of_the_equation_per_molecule_eV": {"rev-vdW-DF2": -5.24, "r²SCAN+rVV10": -5.6, "optB88-vdW": -5.53, "BEEF-vdW": -4.93}, "energy_per_area_in_rev-vdW-DF2_eV_per_nm²": -17.0, "change_of_work_function_eV": {"rev-vdW-DF2": -0.71, "r²SCAN+rVV10": -0.68, "optB88-vdW": -0.71, "BEEF-vdW": -0.62}, "tilt_of_each_tail_degrees": [60], "thickness_Å": 5.5, "gauche_bonds_within_the_cell's_tails": 0, "each_molecule's_bonds_to_the_face_Å": ["O–Al 1.87, O–Al 1.90"], "packings_relaxed_with_the_potential": 239, "DFT's_other_packings_above_it_eV_per_molecule": [0.03, 0.09]}, {"molecules_per_nm²": 2.59, "area_per_molecule_Å²": 38.6, "molecules_in_the_cell": 2, "k_points": "2×3", "energy_of_the_equation_per_molecule_eV": {"rev-vdW-DF2": -5.18, "r²SCAN+rVV10": -5.53, "optB88-vdW": -5.45, "BEEF-vdW": -4.89}, "energy_per_area_in_rev-vdW-DF2_eV_per_nm²": -13.4, "change_of_work_function_eV": {"rev-vdW-DF2": -0.37, "r²SCAN+rVV10": -0.34, "optB88-vdW": -0.37, "BEEF-vdW": -0.29}, "tilt_of_each_tail_degrees": [42, 74], "thickness_Å": 5.1, "gauche_bonds_within_the_cell's_tails": 0, "each_molecule's_bonds_to_the_face_Å": ["O–Al 1.84, O–Al 1.91", "O–Al 1.86, O–Al 1.87"], "packings_relaxed_with_the_potential": 480, "DFT's_other_packings_above_it_eV_per_molecule": [0.0, 0.04]}], "between_the_densities": {"molecules_per_nm²_with_the_lowest_energy_per_molecule": {"rev-vdW-DF2": 3.24, "r²SCAN+rVV10": 3.24, "optB88-vdW": 3.24, "BEEF-vdW": 3.24}, "one_density_is_within_0.05_eV_of_the_lowest_in_every_method": true, "energy_of_each_added_molecule_eV": {"from 2.59 to 3.24 per nm²": {"rev-vdW-DF2": -5.5, "r²SCAN+rVV10": -5.9, "optB88-vdW": -5.9, "BEEF-vdW": -5.1}, "from 3.24 to 4.32 per nm²": {"rev-vdW-DF2": -2.6, "r²SCAN+rVV10": -2.8, "optB88-vdW": -3.0, "BEEF-vdW": -2.5}}, "note": "An added molecule's energy is a small difference between two layers, which magnifies their errors several times."}, "structure_of_one_layer": {"molecules_per_nm²": 4.32, "cell_Å": [[-7.818, 1.462, 0.0], [-0.395, -5.849, 0.0], [0.0, 0.0, 36.0]], "atoms_Å": ["Al -1.43 -0.61 1.20 held", "N -2.65 -4.92 1.00 held", "Al -1.56 -3.67 1.76 held", "N -2.45 -2.00 1.84 held", "Al -0.40 -5.83 3.68 held", "N -1.29 -4.17 3.64 held", "Al -0.20 -2.92 4.51 held", "N -1.09 -1.24 4.53 held", "Al -6.85 -3.65 6.35", "N -7.75 -1.97 6.33", "Al -1.56 -3.66 7.25", "N -2.46 -1.98 7.25", "Al -7.78 1.48 9.07", "N -1.30 -4.17 9.08", "Al -0.15 -2.95 9.91", "N -3.82 -2.72 9.89", "Al -6.91 -3.54 1.20 held", "N -7.73 -1.99 1.00 held", "Al -6.64 -0.75 1.76 held", "N -7.53 0.93 1.84 held", "Al -5.49 -2.90 3.68 held", "N -6.37 -1.24 3.64 held", "Al -5.28 0.00 4.51 held", "N -6.57 -4.17 4.53 held", "Al -4.11 -2.18 6.34", "N -5.00 -0.50 6.33", "Al -6.66 -0.71 7.22", "N -7.56 0.96 7.24", "Al -5.52 -2.93 9.05", "N -6.37 -1.24 9.00", "Al -5.36 0.10 9.87", "N -1.08 -1.29 9.89", "Al -4.17 -2.07 1.20 held", "N -4.99 -0.53 1.00 held", "Al -3.90 0.72 1.76 held", "N -5.19 -3.46 1.84 held", "Al -2.75 -1.44 3.68 held", "N -3.64 0.22 3.64 held", "Al -2.94 -4.38 4.51 held", "N -3.83 -2.71 4.53 held", "Al -1.38 -0.72 6.34", "N -2.67 -4.90 6.34", "Al -4.31 -5.10 7.25", "N -5.19 -3.43 7.23", "Al -2.74 -1.45 9.03", "N -3.63 0.21 9.08", "Al -2.94 -4.38 9.95", "N -6.57 -4.14 9.89", "O -7.54 -1.62 11.71", "S -6.34 -1.15 12.51", "O -6.72 -0.17 13.49", "O -5.28 -0.66 11.55", "C -5.62 -2.61 13.24", "C -6.09 -2.85 14.67", "C -5.18 -2.21 15.72", "C -5.73 -2.38 17.13", "H -4.53 -2.43 13.19", "H -5.88 -3.42 12.54", "H -7.12 -2.48 14.80", "H -6.13 -3.94 14.82", "H -5.05 -1.13 15.49", "H -4.18 -2.67 15.64", "H -6.71 -1.88 17.24", "H -5.06 -1.96 17.89", "H -5.88 -3.45 17.37", "O -2.66 -4.68 11.70", "S -2.92 -5.55 12.95", "O -2.83 -6.96 12.57", "O -4.13 -5.13 13.63", "C -1.53 -5.11 13.99", "C -1.76 -5.54 15.44", "C -1.79 -7.05 15.69", "C -2.03 -7.38 17.16", "H -1.45 -4.02 13.89", "H -0.65 -5.59 13.54", "H -0.94 -5.09 16.04", "H -2.69 -5.08 15.81", "H -0.84 -7.49 15.35", "H -2.58 -7.51 15.07", "H -1.23 -6.97 17.80", "H -2.07 -8.47 17.33", "H -2.99 -6.96 17.51", "H -3.95 -2.40 10.86", "H -1.27 -1.07 10.88"]}, "run_times": ["rev-vdW-DF2 relaxation of a molecule in VASP, with the learned potential PET-MAD-S choosing the steps, 3 runs (18 atoms): 219 to 421 s each on 32 vCPUs (AMD EPYC, Intel Xeon).", "single points of a molecule in VASP, in rev-vdW-DF2, optB88-vdW, BEEF-vdW (18 atoms): 311 s on 32 vCPUs (AMD EPYC).", "single points of a molecule in VASP, in r²SCAN+rVV10 (18 atoms): 372 s on 32 vCPUs (AMD EPYC).", "search over packings with the learned potential PET-MAD-S and D3, 12 runs (72 to 116 atoms): 555 to 1,299 s each on 32 vCPUs (AMD EPYC, Intel Xeon).", "rev-vdW-DF2 relaxation in VASP, with the learned potential PET-MAD-S choosing the steps, 10 runs (80 to 116 atoms): 236 to 750 s each on 32 vCPUs (AMD EPYC, Intel Xeon).", "rev-vdW-DF2 relaxation in VASP, with the learned potential PET-MAD-S choosing the steps, 8 runs (32 to 50 atoms): 241 to 737 s each on 16 vCPUs (AMD EPYC).", "single points in VASP, in rev-vdW-DF2, optB88-vdW, BEEF-vdW, 3 runs (80 to 116 atoms): 324 to 807 s each on 32 vCPUs (AMD EPYC, Intel Xeon).", "single points in VASP, in r²SCAN+rVV10, 6 runs (32 to 116 atoms): 230 to 998 s each on 32 vCPUs (AMD EPYC, Intel Xeon).", "single points in VASP, in rev-vdW-DF2, with spin, 2 runs (84 to 116 atoms): 342 to 594 s each on 32 vCPUs (AMD EPYC).", "single points in VASP, in rev-vdW-DF2, optB88-vdW, BEEF-vdW, 3 runs (32 to 50 atoms): 305 to 458 s each on 16 vCPUs (AMD EPYC).", "search over packings with the learned potential PET-MAD-S and D3, 6 runs (44 to 50 atoms): 150 to 276 s each on 16 vCPUs (AMD EPYC, Intel Xeon).", "single points in VASP, in rev-vdW-DF2, with spin (50 atoms): 287 s on 16 vCPUs (AMD EPYC)."]}